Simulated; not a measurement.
{"reaction": "Pt(MeCp)(CH3)3 + Br → Pt(MeCp)(CH2)(CH3)2 + HBr", "what": "Abstraction in the gas: Br takes H from C.", "abbreviations": {"MeCp": "methylcyclopentadienyl, C6H7"}, "about": "One reaction of two uncharged molecules in the gas. The first is a precursor for atomic layer or chemical vapour deposition, a fragment of one or the product of its earlier exchanges, and the other a co-reactant, etchant, by-product or radical that it may meet. Such reactions run where doses overlap, and are only analogues of those on a surface. The reaction was listed by rule, so the same pair may react faster in another way, and its molecules may never have been made. Each is taken as a monomer, though some, such as BH3 and many of Al's, dimerise. Formulas show which atoms are joined, and no multiple bonds.", "method": {"program": "PySCF 2.15.1, in Gaussian basis sets with density fitting. Elements beyond Kr have scalar-relativistic core potentials, and lighter ones no relativity.", "search": "The learned potential OrbMol-v2 searched each molecule's shapes, conformers and spins. It sought the path from random guesses with the bonds half made, and by drawing the free molecules together, and followed each saddle down on both sides. Isomers of one complex are taken to interconvert freely.", "structures": "The lowest few forms of each molecule and the lowest path's saddles were relaxed in ωB97X-D3(BJ), in def2-TZVP with def2-SVP on C and H. So were that path's intermediates, and the reactants' complex and the deepest one where the potential binds them by over 34 kJ/mol, in one whole spin. That functional also gave the harmonic vibrations (by finite differences), the dipoles, the Mayer bond orders and the Hirshfeld charges, whose free atoms are spherical, spin-restricted Hartree–Fock ones.", "energies": "Single points on those structures in def2-TZVPD, with no counterpoise correction. ωB97M-V is the main method, and each molecule has the spin that is lowest in it. Open shells are unrestricted, and so is a singlet saddle, pair's complex or molecule with a partly filled d shell, where ωB97X-D3(BJ) finds that lower. Those states were tested for stability only in that functional, from which the others start. The d⁰ molecules of Cr, Ru and Os were tested too, unless a doubt says otherwise, but are taken as open shells only where all four functionals prefer that by 8 kJ/mol or more, since exact exchange favours it. Other singlet molecules are restricted and untested. r²SCAN has no exact exchange, and usually puts barriers too low. Spin–orbit coupling is left out, but for the levels of free O, OH and halogen atoms, which are from separate first-order PBE0 runs in our DFT code.", "thermal_terms": "Ideal gases at 1 bar, of rigid rotors with unscaled harmonic vibrations, each in one conformer. The entropy of modes under about 100 cm⁻¹ is damped by Grimme's formula. All the methods share these terms."}, "known_errors": ["Against measurements on small molecules, ωB97M-V missed three of our five marks. Its reaction enthalpies are off by 7 kJ/mol on average (8%) in 27 cases with no transition metal, which passed, and by 20 (24%) in 14 with one, which missed. Its 16 rates of abstraction are off threefold on average, which passed. Its 12 other rates are off twentyfold, and their changes between like cases by 106%, which missed. The worst are its only two of transition metals: Ti(NMe2)4 with NH3 is ten million times too slow, for no known reason, and Fe(CO)4 with H2, which changes spin, 20,000 times too fast. Its 20 activation energies are off by 7 kJ/mol (42%), which missed. In that order CCSD(T), which lacks that Ti case, is off by 6%, 16%, elevenfold, eightfold and 21%. Four more cases have no calculated rate. Nearly all the rates are of silanes and germanes, and none is of Mo, W, Ru, Rh or Ir, nor of an exchange between centres, a silylation, an addition to an oxo or a transfer of O.", "In 47 random cases with a rate, most of them small, a separate search from other random starts gave one over ten times higher in 1 (2%), by 300,000 times, and over ten times lower in 2.", "DFT refines only the potential's lowest saddle for a stage, unless that fails. "], "molecules": {"Pt(MeCp)(CH3)3": {"spin": "singlet", "reacting_bonds": ["C–H 1.10 Å, order 0.96"], "charges_e": ["Pt +0.49", "C -0.22"], "dipole_D": 1.75, "symmetry_number": 1}, "Br": {"spin": "doublet", "dipole_D": 0.0, "symmetry_number": 1}, "Pt(MeCp)(CH2)(CH3)2": {"spin": "doublet", "charges_e": ["Pt +0.49"], "dipole_D": 1.93, "symmetry_number": 1}, "HBr": {"spin": "singlet", "reacting_bonds": ["Br–H 1.42 Å, order 0.99"], "charges_e": ["Br -0.10"], "dipole_D": 0.95, "symmetry_number": 1}}, "reaction_enthalpy_at_298_K_kJ_mol": {"ωB97M-V": 59.2, "PW6B95-D3(BJ)": 51.7, "PBE0-D3(BJ)": 44.5, "r²SCAN-D4": 29.7, "range": "29.5 kJ/mol, 64% of their mean size", "signs": "agree"}, "of_which_zero_point_kJ_mol": -20.6, "reaction_entropy_at_298_K_J_mol_K": 28.5, "ωB97M-V_reaction_free_energy_at_1_bar_kJ_mol": {"100 °C": 48.3, "200 °C": 44.8, "300 °C": 41.2, "400 °C": 37.5}, "paths": [{"whole_spin": "doublet", "tries": 224, "path": "The lowest found, which DFT didn't confirm whole, so it has no rate. A lower one may exist.", "stages": [{"no_saddle_in_DFT": "The potential has one between the reactants' complex and the products' complex. DFT converged no saddle from it.", "electronic_energy_of_the_potentials_saddle_over_the_free_reactants_kJ_mol": {"ωB97M-V": 16.3, "PW6B95-D3(BJ)": -3.5, "PBE0-D3(BJ)": -13.6, "r²SCAN-D4": -27.5, "range": "43.8 kJ/mol, 288% of their mean size", "signs": "differ"}}], "lowest_complexes_found": [{"what": "the reactants' complex", "enthalpy_over_the_free_reactants_at_298_K_kJ_mol": {"ωB97M-V": -65.1, "PW6B95-D3(BJ)": -73.1, "PBE0-D3(BJ)": -84.0, "r²SCAN-D4": -104.8, "range": "39.7 kJ/mol, 49% of their mean size", "signs": "agree"}, "entropy_at_298_K_J_mol_K": -110.3, "parting": ["C–H 1.10 Å, order 0.95"], "forming": ["Br–H 2.99 Å, order 0.00"], "other_bonds_between_the_two": ["Pt–Br 2.52 Å, order 0.65"], "charge_on_the_first_reactants_atoms_e": 0.4, "spin_on_them": 1.0}]}], "run_times": ["search over shapes, conformers and spins, with the learned potential OrbMol-v2, 2 runs (25 to 26 atoms): 144 to 195 s each on 16 vCPUs (AMD EPYC).", "ωB97X-D3(BJ) relaxations and vibrations, and single points in four functionals, in PySCF, 2 runs (25 to 26 atoms): 2,424 to 4,001 s each on 8 vCPUs (AMD EPYC, Intel Xeon).", "ωB97X-D3(BJ) relaxations and vibrations, and single points in four functionals, in PySCF, 2 runs (1 to 2 atoms): 7 to 10 s each on 4 vCPUs (AMD EPYC).", "search over shapes, conformers and spins, with the learned potential OrbMol-v2 (2 atoms): 14 s on 4 vCPUs (AMD EPYC).", "search for a reaction's path, with the learned potential OrbMol-v2, 2 runs (27 atoms): 600 to 1,441 s each on 16 vCPUs (AMD EPYC, Intel Xeon).", "ωB97X-D3(BJ) saddle search and vibrations, and single points in four functionals, in PySCF (27 atoms): 29,145 s on 16 vCPUs (AMD EPYC).", "ωB97X-D3(BJ) relaxation of a complex, its vibrations, and single points in four functionals, in PySCF (27 atoms): 9,356 s on 16 vCPUs (AMD EPYC)."]}